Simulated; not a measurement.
{"formula": "Ca2TiO(PO4)2", "space_group": "Cc", "property": "effective masses", "method": {"name": "r²SCAN without spin–orbit coupling or phonons, as the bare bands' conductivity masses, averaged over each edge's carriers at 300 K", "program": "The DFT code and BoltzTraP2 26.3.1"}, "notes": ["A carrier's mass is the harmonic mean over directions.", "The distance to the next band is the least at one k-point, among the states within 0.1 eV of the edge.", "Values are capped at 50 mₑ. A heavier mass is only rough, and the interpolation's noise can make it far too light.", "Coordinates of k are in the reciprocal axes of the conventional cell.", "The remaining notes are on the crystal's structure and ground state.", "In a wide-gap oxide of Ti, V, Nb, Ta, Mo or W, the gap in r²SCAN is typically 0 to 15% below the measured edge of absorption, by our tests."], "caution": "Some of these results are doubtful; see the notes after them.", "values": {"electron_mass_mₑ": 4.4, "electron_masses_by_direction_mₑ": {"along [101]": 2.1, "at 5° from [10−1]": 5.0, "along b": "over 50"}, "electron_density_of_states_mass_mₑ": 5.9, "effective_density_of_conduction_states_at_300_K_per_cm3": 3.6e+20, "conduction_bottom_at": "zone-boundary point k = (0, 1, 0)", "distance_to_the_next_conduction_band_eV": 0.02, "hole_mass_mₑ": 4.7, "hole_masses_by_direction_mₑ": {"at 16° from a": 2.5, "at 16° from the normal to the ab plane": 8.0, "along b": 9.1}, "hole_density_of_states_mass_mₑ": 5.3, "effective_density_of_valence_states_at_300_K_per_cm3": 3.1e+20, "valence_top_at": "zone-boundary point k = (0, 1, 0)", "distance_to_the_next_valence_band_eV": 0.0}, "structure": {"cell": {"a": 7.155, "b": 15.482, "c": 6.659, "beta": 120.02}, "sites": [["Ca", "4a", 0, 0.0428, 0], ["Ca", "4a", 0.0045, 0.3781, 0.5068], ["Ti", "4a", 0.2376, 0.2467, 0.2414], ["P", "4a", 0.004, 0.1608, 0.5078], ["P", "4a", 0.0038, 0.4265, 0.0073], ["O", "4a", 0.005, 0.2013, 0.0105], ["O", "4a", 0.1168, 0.1038, 0.7236], ["O", "4a", 0.1174, 0.3658, 0.2241], ["O", "4a", 0.1664, 0.2223, 0.4882], ["O", "4a", 0.1753, 0.482, 0.0012], ["O", "4a", 0.3336, 0.0185, 0.5166], ["O", "4a", 0.3441, 0.2762, 0.0259], ["O", "4a", 0.3896, 0.3963, 0.7925], ["O", "4a", 0.3923, 0.1333, 0.2895]], "relaxed_in": "r²SCAN", "starting_structure": "a guess, made by putting other elements into another crystal's structure, and relaxing or resizing it with learned potentials"}, "ground_state": {"method": "r²SCAN", "program": "dft", "energy_above_hull_meV_per_atom": 10, "magnetic_order": "none"}, "notes_on_the_results": {"notes": ["Electrons, whose edge lies at the zone-boundary point k = (0, 1, 0): 2.08 mₑ along [101], 5.00 at 5° from [10−1] and 420 along b, with a harmonic mean of 4.39. Their density-of-states mass, with all bands and valleys, is 5.86 mₑ. At the edge's own wavevector, the next band lies 0.23 eV higher. Among the states within 0.1 eV of the edge, that vertical distance falls to about 0.02 eV."], "on_the_method": {"known_error": "We have no test on bands as narrow as its electrons' and holes', whose masses depend strongly on the functional, and whose real carriers often hop as small polarons."}}, "run_times": {"this_property": ["r²SCAN single point with band energies, 5 runs (28 atoms, 32 k-points): from 24 s (bands at 62 k-points) to 78 s (bands at 320 k-points) on 16 vCPUs (AMD EPYC), summing to 4.1 min.", "BoltzTraP2, band interpolation and Boltzmann transport (28 atoms, 10 bands, 575 irreducible k-points): 8 s on 4 vCPUs (Intel Xeon).", "Together these used 66 vCPU-minutes."]}}